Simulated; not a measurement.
{"series": "Wet etching by HF₂⁻, with 6 further water molecules: Si(OH)₃ bound to another Si through O", "what_changes": "the group that leaves", "about": "These values are gathered from the members' own records, and the series may have further members that aren't given here. A pair of members is compared in the methods that have both. The methods disagree on it if two put it in opposite orders, each by more than any stated margin, and it's otherwise too close to tell if one is within that margin. Signs are counted likewise. A percentage is null where the mean size is within the margin. Agreement between methods doesn't show that they're right.", "quantities": [{"quantity": "the free-energy barrier at 25 °C, in kJ/mol, as the largest rise from the separate reactants, their complex or an intermediate", "methods_and_checks": ["Each cluster is a free molecule, whose name gives the bond that breaks after a dash, or as atoms 1 and 2 of its SMILES, and one step's rate isn't a film's etch rate. The functionals' values are def2-TZVPD single points by PySCF 2.15.1, in SMD water unless another continuum is named, on B3LYP-D4's structures, which a learned potential proposed, and with B3LYP-D4's vibrations. Any CCSD(T) is Psi4 1.11's DLPNO, with MP2's correction to the basis limit and ωB97M-V's solvation. The separate reactants are the cluster alone, and the etchant with its waters, each at 1 mol/L but for water, which is pure. Every method's barrier is along the path whose top is the lowest found by ωB97M-V, though it may start from a minimum beside that path, and every method's highest free energy is on that same path, which needn't be the lowest by the other methods. These calculations missed their check against measurements. ωB97M-V's barriers are 13 kJ/mol (17%) off on average for molecules in water, and order 49 of 53 clearly different pairs rightly, but its differences are about as far off as the measured ones are large. Against films' etch rates it's 27 kJ/mol (30%) off for Si, Ge and their compounds, and 44 (54%) too low for metals' oxides. It orders only 24 of 35 clear pairs of films rightly, and wrongly makes nitride faster than silica in dilute HF, and Ge slower than Si in H₂O₂."], "members": [{"member": "Si(OH)₃–OSiH₃", "note": "Associative.", "ωB97M-V": 56.1, "PBE0-D3(BJ)": 54.6, "r²SCAN-D4": 45.8, "LC-ωPBE-D3(BJ)": 58.1, "ωB97M-V in C-PCM": 60.8}, {"member": "Si(OH)₃–OSi(OH)₃", "note": "Associative.", "ωB97M-V": 45.0, "PBE0-D3(BJ)": 51.5, "r²SCAN-D4": 46.8, "LC-ωPBE-D3(BJ)": 48.4}]}, {"quantity": "the path's highest free energy above the separate reactants at 25 °C, in kJ/mol", "methods_and_checks": ["Each cluster is a free molecule, whose name gives the bond that breaks after a dash, or as atoms 1 and 2 of its SMILES, and one step's rate isn't a film's etch rate. The functionals' values are def2-TZVPD single points by PySCF 2.15.1, in SMD water unless another continuum is named, on B3LYP-D4's structures, which a learned potential proposed, and with B3LYP-D4's vibrations. Any CCSD(T) is Psi4 1.11's DLPNO, with MP2's correction to the basis limit and ωB97M-V's solvation. The separate reactants are the cluster alone, and the etchant with its waters, each at 1 mol/L but for water, which is pure. Every method's barrier is along the path whose top is the lowest found by ωB97M-V, though it may start from a minimum beside that path, and every method's highest free energy is on that same path, which needn't be the lowest by the other methods. These calculations missed their check against measurements. ωB97M-V's barriers are 13 kJ/mol (17%) off on average for molecules in water, and order 49 of 53 clearly different pairs rightly, but its differences are about as far off as the measured ones are large. Against films' etch rates it's 27 kJ/mol (30%) off for Si, Ge and their compounds, and 44 (54%) too low for metals' oxides. It orders only 24 of 35 clear pairs of films rightly, and wrongly makes nitride faster than silica in dilute HF, and Ge slower than Si in H₂O₂."], "members": [{"member": "Si(OH)₃–OSiH₃", "ωB97M-V": 56.1, "PBE0-D3(BJ)": 54.6, "r²SCAN-D4": 45.8, "LC-ωPBE-D3(BJ)": 58.1, "ωB97M-V in C-PCM": 60.8}, {"member": "Si(OH)₃–OSi(OH)₃", "ωB97M-V": 45.0, "PBE0-D3(BJ)": 41.0, "r²SCAN-D4": 33.5, "LC-ωPBE-D3(BJ)": 45.9, "ωB97M-V in C-PCM": 42.4}], "agreement": {"margin": 4.0, "all methods": {"on_each_member's_sign": {"agree": 2, "disagree": 0}, "on_each_pair's_order": {"agree": 1, "disagree": 0}}, "PBE0-D3(BJ) against ωB97M-V": {"on_each_member's_sign": {"agree": 2, "disagree": 0}, "on_each_pair's_order": {"agree": 1, "disagree": 0}, "mean_difference": -2.75, "mean_absolute_difference_as_percent_of_the_mean_size": 5.4, "mean_absolute_difference_in_changes_between_members_as_percent_of_their_mean_size": 22.5}, "r²SCAN-D4 against ωB97M-V": {"on_each_member's_sign": {"agree": 2, "disagree": 0}, "on_each_pair's_order": {"agree": 1, "disagree": 0}, "mean_difference": -10.9, "mean_absolute_difference_as_percent_of_the_mean_size": 21.6, "mean_absolute_difference_in_changes_between_members_as_percent_of_their_mean_size": 10.8}, "LC-ωPBE-D3(BJ) against ωB97M-V": {"on_each_member's_sign": {"agree": 2, "disagree": 0}, "on_each_pair's_order": {"agree": 1, "disagree": 0}, "mean_difference": 1.45, "mean_absolute_difference_as_percent_of_the_mean_size": 2.9, "mean_absolute_difference_in_changes_between_members_as_percent_of_their_mean_size": 9.9}, "ωB97M-V in C-PCM against ωB97M-V": {"on_each_member's_sign": {"agree": 2, "disagree": 0}, "on_each_pair's_order": {"agree": 1, "disagree": 0}, "mean_difference": 1.05, "mean_absolute_difference_as_percent_of_the_mean_size": 7.2, "mean_absolute_difference_in_changes_between_members_as_percent_of_their_mean_size": 65.8}}}]}